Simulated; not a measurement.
{"series": "Thermal ALD from Co(acac)3 and Si3H8", "what_changes": "the film or its face", "about": "These values are gathered from the members' own records, and the series may have further members that aren't given here. A pair of members is compared in the methods that have both. The methods disagree on it if two put it in opposite orders, each by more than any stated margin, and it's otherwise too close to tell if one is within that margin. Signs are counted likewise. A percentage is null where the mean size is within the margin. Agreement between methods doesn't show that they're right.", "quantities": [{"quantity": "the lowest temperature at which one dose of the precursor by itself leaves a C atom a nm² in broken ligands, in K", "methods_and_checks": ["Our own mean-field simulations of thermal ALD on one face of the film, every 25 °C from 50 to 650 °C, with rate constants from plane-wave DFT: rev-vdW-DF2's structures and vibrations, and each functional's single points. Doses are 10 Pa of the precursor for 2 s and 100 Pa of each co-reactant for 10 s. optB88-vdW is close kin to rev-vdW-DF2, and RPBE has no dispersion, which can give a molecule a false barrier to landing. The model has only the film's own surface and buries free carbon only where a quantity says so, so it can miss the decomposition that ends a real window. It assumes that by-products never return, so that an uphill cycle can run, that a dose of Si or B limits itself, and that just one layer of a compound film can react in a cycle, and mixes freely. It also assumes that H and a co-reactant's own species don't crowd the precursor's, though in DFT's layers they do. Many windows rest on that, so a note gives rev-vdW-DF2's value with shared crowding where it differs. Each cycle has its own list of steps, whose choice can change a carbon-bearing precursor's growth hundreds of times, and decide whether there is any. A full layer can jam, since a step's products need their whole size in it, which can give a false lack of growth. Growth can be very sensitive to those sizes: making one residue 7% smaller cut one cycle's a hundredfold, and giving fragments that differ only in H their own sizes, in place of one, moved some onsets by over 200 K, in several functionals alike. Growth counts as the film's where it's near its composition, the precursor doesn't go on depositing with its residues, and no one foreign solid stays favoured, with over one atom a nm² of its foreign elements on the face, through all the doses (in unlimited growth, the precursor's) of the last cycle, or of most of the last ones where they swing. One usually is after some dose, so a real film may be impure. Growth doesn't count as self-limited where a longer dose of the precursor, or of a co-reactant with Al or Zn, was found to raise the deposit steeply, to several layers. All four functionals put every checked deposition from a halide, a carbonyl or RuO4 too far uphill, by about half of its enthalpy's mean size, so a lack of growth, or etching, may be false even where they agree. This model missed our pass mark against published processes (70% of each outcome right, and temperatures within 50 K, better than guessing their median and 75% in order). So did an earlier version, whose cases guided its changes. It ran at its own doses, on flat faces, and is fitted to no case, but wasn't built blind to any. Growth counted, self-limited or not, at any temperature that the paper tried, unless one foreign solid stayed favoured. The figures are rev-vdW-DF2's. Its new cases are too few for a pass. Of 6 processes that grew the metal, it grew it in 3, but all of those are just old cases with one more dose. In 6 that grew an oxide or a nitride, it grew no metal, but nothing else either. For 7 precursors, its temperatures of decomposition were a mean 219 K from the published ones (42% of the absolute temperature; +162 K with its sign), or 120 K (23%; +40 K) if their carbon can become graphite, against 85 K for guessing their median. Many of the published ones are only upper bounds, and one is disputed. On the old cases, which are no test of the changes, it grew the metal in 19 of the 24 that did (RPBE in 4, and rev-vdW-DF2 in 2 if every adsorbate crowds every other), and wrongly in 3 of the 11 that didn't. It was off by 78 K (16%; +58 K) in 18 lowest reported temperatures of growth, against 47 K for guessing, and by 267 K (50%; +255 K) in 8 of decomposition, or 126 K (24%; +37 K) with graphite, against 86 K. Temperatures outside 50 to 650 °C count as those ends, and without graphite 9 of the 15 precursors didn't decompose below 650 °C. Most of the processes that grew the metal burn the ligands of Ru, Rh or Ir, and none confirms the model's growth from a chloride, or of a silicide or an aluminide. The model also missed our pass mark on published processes for Co, Cu, Ni, Pt, W and four nitrides, with no silicide or aluminide among them. They were listed beforehand, but the model was then changed after runs on closely related cycles, and a few weren't calculated. In rev-vdW-DF2 it grew the metal in 13 of 15 that did (7 if every adsorbate crowds every other, and 4 in RPBE), though two of those were only a Cu precursor's own decomposition. The count stayed at 13 until more of nitrogen's steps were added, which made it 14, but that came after these results had been seen, so the gain is no test. It grew the metal in just 2 of 12 more that had been set aside as poorer tests. It grew a conducting nitride in 2 of 10 that did, and only from 450 °C. Of 28 that gave an oxide, another nitride or nothing, it wrongly grew the conductor in 11 (4 with that crowding), and nothing in 14. With O₂ or O₃ as the only co-reactant, all 12 processes of Co, Cu, Ni and W really gave oxides, but it gave the metal in 7. It was off by a mean 122 K (23% of the absolute temperature; +89 K with its sign) in 11 lowest reported temperatures of growth, most of all on the nitrides, against 79 K for guessing their median. In 11 temperatures of decomposition, many only bounds and none on Cu or Ni, it was off by 264 K (51%; +264 K), or 135 K (26%; +84 K) with graphite, against 66 K. Those figures count as 650 °C the 2 that didn't grow below that, and the 7 that didn't decompose (1 with graphite)."], "members": [{"member": "CoSi(100)", "note": "None up to 923 K in RPBE. Perhaps lower in rev-vdW-DF2, r²SCAN+rVV10 and optB88-vdW. The precursor's carbon has no sink in the model's main runs, so any that stays shuts the face, and limits the growth by assumption. A lack of deposition by the precursor alone, or a window's upper end, is therefore no sign that it's stable. In the other limit, if its carbon can also become graphite with no barrier, which may be too easy, the precursor alone first goes on depositing at 325 °C in rev-vdW-DF2. Only bare C atoms and chains become graphite, so any other fragments can jam the face, and delay that by over 100 K.", "rev-vdW-DF2": 323.0, "r²SCAN+rVV10": 323.0, "optB88-vdW": 323.0}, {"member": "CoSi₂(110)", "note": "None up to 923 K in RPBE. Perhaps lower in rev-vdW-DF2, r²SCAN+rVV10 and optB88-vdW. The precursor's carbon has no sink in the model's main runs, so any that stays shuts the face, and limits the growth by assumption. A lack of deposition by the precursor alone, or a window's upper end, is therefore no sign that it's stable. In the other limit, if its carbon can also become graphite with no barrier, which may be too easy, the precursor alone still stops up to 650 °C in rev-vdW-DF2. Other residues, or fragments that don't reach bare C, can still shut the face, so that is no sign of stability either.", "rev-vdW-DF2": 323.0, "r²SCAN+rVV10": 323.0, "optB88-vdW": 323.0}, {"member": "CoSi₂(111)", "note": "None up to 923 K in RPBE. Perhaps lower in rev-vdW-DF2, r²SCAN+rVV10 and optB88-vdW. Any metal from the precursor by itself grows at this compound face's rates, though it would soon cover the face, so such growth may be false. The precursor's carbon has no sink in the model's main runs, so any that stays shuts the face, and limits the growth by assumption. A lack of deposition by the precursor alone, or a window's upper end, is therefore no sign that it's stable. In the other limit, if its carbon can also become graphite with no barrier, which may be too easy, the precursor alone still stops up to 650 °C in rev-vdW-DF2. Other residues, or fragments that don't reach bare C, can still shut the face, so that is no sign of stability either.", "rev-vdW-DF2": 323.0, "r²SCAN+rVV10": 323.0, "optB88-vdW": 323.0}], "agreement": {"margin": 25.0, "all methods": {"on_each_member's_sign": {"agree": 3, "disagree": 0}, "on_each_pair's_order": {"agree": 0, "disagree": 0, "too_close_to_tell": 3}}, "r²SCAN+rVV10 against rev-vdW-DF2": {"on_each_member's_sign": {"agree": 3, "disagree": 0}, "on_each_pair's_order": {"agree": 0, "disagree": 0, "too_close_to_tell": 3}, "mean_difference": 0.0, "mean_absolute_difference_as_percent_of_the_mean_size": 0.0, "mean_absolute_difference_in_changes_between_members_as_percent_of_their_mean_size": null}, "optB88-vdW against rev-vdW-DF2": {"on_each_member's_sign": {"agree": 3, "disagree": 0}, "on_each_pair's_order": {"agree": 0, "disagree": 0, "too_close_to_tell": 3}, "mean_difference": 0.0, "mean_absolute_difference_as_percent_of_the_mean_size": 0.0, "mean_absolute_difference_in_changes_between_members_as_percent_of_their_mean_size": null}}}, {"quantity": "the width of the film's window of self-limited growth up to 400 °C, in K (25 for each temperature in it)", "methods_and_checks": ["Our own mean-field simulations of thermal ALD on one face of the film, every 25 °C from 50 to 650 °C, with rate constants from plane-wave DFT: rev-vdW-DF2's structures and vibrations, and each functional's single points. Doses are 10 Pa of the precursor for 2 s and 100 Pa of each co-reactant for 10 s. optB88-vdW is close kin to rev-vdW-DF2, and RPBE has no dispersion, which can give a molecule a false barrier to landing. The model has only the film's own surface and buries free carbon only where a quantity says so, so it can miss the decomposition that ends a real window. It assumes that by-products never return, so that an uphill cycle can run, that a dose of Si or B limits itself, and that just one layer of a compound film can react in a cycle, and mixes freely. It also assumes that H and a co-reactant's own species don't crowd the precursor's, though in DFT's layers they do. Many windows rest on that, so a note gives rev-vdW-DF2's value with shared crowding where it differs. Each cycle has its own list of steps, whose choice can change a carbon-bearing precursor's growth hundreds of times, and decide whether there is any. A full layer can jam, since a step's products need their whole size in it, which can give a false lack of growth. Growth can be very sensitive to those sizes: making one residue 7% smaller cut one cycle's a hundredfold, and giving fragments that differ only in H their own sizes, in place of one, moved some onsets by over 200 K, in several functionals alike. Growth counts as the film's where it's near its composition, the precursor doesn't go on depositing with its residues, and no one foreign solid stays favoured, with over one atom a nm² of its foreign elements on the face, through all the doses (in unlimited growth, the precursor's) of the last cycle, or of most of the last ones where they swing. One usually is after some dose, so a real film may be impure. Growth doesn't count as self-limited where a longer dose of the precursor, or of a co-reactant with Al or Zn, was found to raise the deposit steeply, to several layers. All four functionals put every checked deposition from a halide, a carbonyl or RuO4 too far uphill, by about half of its enthalpy's mean size, so a lack of growth, or etching, may be false even where they agree. This model missed our pass mark against published processes (70% of each outcome right, and temperatures within 50 K, better than guessing their median and 75% in order). So did an earlier version, whose cases guided its changes. It ran at its own doses, on flat faces, and is fitted to no case, but wasn't built blind to any. Growth counted, self-limited or not, at any temperature that the paper tried, unless one foreign solid stayed favoured. The figures are rev-vdW-DF2's. Its new cases are too few for a pass. Of 6 processes that grew the metal, it grew it in 3, but all of those are just old cases with one more dose. In 6 that grew an oxide or a nitride, it grew no metal, but nothing else either. For 7 precursors, its temperatures of decomposition were a mean 219 K from the published ones (42% of the absolute temperature; +162 K with its sign), or 120 K (23%; +40 K) if their carbon can become graphite, against 85 K for guessing their median. Many of the published ones are only upper bounds, and one is disputed. On the old cases, which are no test of the changes, it grew the metal in 19 of the 24 that did (RPBE in 4, and rev-vdW-DF2 in 2 if every adsorbate crowds every other), and wrongly in 3 of the 11 that didn't. It was off by 78 K (16%; +58 K) in 18 lowest reported temperatures of growth, against 47 K for guessing, and by 267 K (50%; +255 K) in 8 of decomposition, or 126 K (24%; +37 K) with graphite, against 86 K. Temperatures outside 50 to 650 °C count as those ends, and without graphite 9 of the 15 precursors didn't decompose below 650 °C. Most of the processes that grew the metal burn the ligands of Ru, Rh or Ir, and none confirms the model's growth from a chloride, or of a silicide or an aluminide. The model also missed our pass mark on published processes for Co, Cu, Ni, Pt, W and four nitrides, with no silicide or aluminide among them. They were listed beforehand, but the model was then changed after runs on closely related cycles, and a few weren't calculated. In rev-vdW-DF2 it grew the metal in 13 of 15 that did (7 if every adsorbate crowds every other, and 4 in RPBE), though two of those were only a Cu precursor's own decomposition. The count stayed at 13 until more of nitrogen's steps were added, which made it 14, but that came after these results had been seen, so the gain is no test. It grew the metal in just 2 of 12 more that had been set aside as poorer tests. It grew a conducting nitride in 2 of 10 that did, and only from 450 °C. Of 28 that gave an oxide, another nitride or nothing, it wrongly grew the conductor in 11 (4 with that crowding), and nothing in 14. With O₂ or O₃ as the only co-reactant, all 12 processes of Co, Cu, Ni and W really gave oxides, but it gave the metal in 7. It was off by a mean 122 K (23% of the absolute temperature; +89 K with its sign) in 11 lowest reported temperatures of growth, most of all on the nitrides, against 79 K for guessing their median. In 11 temperatures of decomposition, many only bounds and none on Cu or Ni, it was off by 264 K (51%; +264 K), or 135 K (26%; +84 K) with graphite, against 66 K. Those figures count as 650 °C the 2 that didn't grow below that, and the 7 that didn't decompose (1 with graphite)."], "members": [{"member": "CoSi(100)", "note": "The precursor's carbon has no sink in the model's main runs, so any that stays shuts the face, and limits the growth by assumption. A lack of deposition by the precursor alone, or a window's upper end, is therefore no sign that it's stable. In the other limit, if its carbon can also become graphite with no barrier, which may be too easy, the precursor alone first goes on depositing at 325 °C in rev-vdW-DF2. Only bare C atoms and chains become graphite, so any other fragments can jam the face, and delay that by over 100 K.", "rev-vdW-DF2": 0.0, "r²SCAN+rVV10": 0.0, "optB88-vdW": 0.0, "RPBE": 0.0}, {"member": "CoSi₂(110)", "note": "The precursor's carbon has no sink in the model's main runs, so any that stays shuts the face, and limits the growth by assumption. A lack of deposition by the precursor alone, or a window's upper end, is therefore no sign that it's stable. In the other limit, if its carbon can also become graphite with no barrier, which may be too easy, the precursor alone still stops up to 650 °C in rev-vdW-DF2. Other residues, or fragments that don't reach bare C, can still shut the face, so that is no sign of stability either.", "rev-vdW-DF2": 0.0, "r²SCAN+rVV10": 0.0, "optB88-vdW": 0.0, "RPBE": 0.0}, {"member": "CoSi₂(111)", "note": "Any metal from the precursor by itself grows at this compound face's rates, though it would soon cover the face, so such growth may be false. The precursor's carbon has no sink in the model's main runs, so any that stays shuts the face, and limits the growth by assumption. A lack of deposition by the precursor alone, or a window's upper end, is therefore no sign that it's stable. In the other limit, if its carbon can also become graphite with no barrier, which may be too easy, the precursor alone still stops up to 650 °C in rev-vdW-DF2. Other residues, or fragments that don't reach bare C, can still shut the face, so that is no sign of stability either.", "rev-vdW-DF2": 0.0, "r²SCAN+rVV10": 0.0, "optB88-vdW": 0.0, "RPBE": 0.0}], "agreement": {"margin": 25.0, "all methods but RPBE": {"on_each_member's_sign": {"agree": 0, "disagree": 0, "too_close_to_tell": 3}, "on_each_pair's_order": {"agree": 0, "disagree": 0, "too_close_to_tell": 3}}, "all methods": {"on_each_member's_sign": {"agree": 0, "disagree": 0, "too_close_to_tell": 3}, "on_each_pair's_order": {"agree": 0, "disagree": 0, "too_close_to_tell": 3}}, "r²SCAN+rVV10 against rev-vdW-DF2": {"on_each_member's_sign": {"agree": 0, "disagree": 0, "too_close_to_tell": 3}, "on_each_pair's_order": {"agree": 0, "disagree": 0, "too_close_to_tell": 3}, "mean_difference": 0.0, "mean_absolute_difference_as_percent_of_the_mean_size": null, "mean_absolute_difference_in_changes_between_members_as_percent_of_their_mean_size": null}, "optB88-vdW against rev-vdW-DF2": {"on_each_member's_sign": {"agree": 0, "disagree": 0, "too_close_to_tell": 3}, "on_each_pair's_order": {"agree": 0, "disagree": 0, "too_close_to_tell": 3}, "mean_difference": 0.0, "mean_absolute_difference_as_percent_of_the_mean_size": null, "mean_absolute_difference_in_changes_between_members_as_percent_of_their_mean_size": null}, "RPBE against rev-vdW-DF2": {"on_each_member's_sign": {"agree": 0, "disagree": 0, "too_close_to_tell": 3}, "on_each_pair's_order": {"agree": 0, "disagree": 0, "too_close_to_tell": 3}, "mean_difference": 0.0, "mean_absolute_difference_as_percent_of_the_mean_size": null, "mean_absolute_difference_in_changes_between_members_as_percent_of_their_mean_size": null}}}]}